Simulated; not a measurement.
{"title": "Ordered monolayers of R–PO(OH)₂ (R = biphenyl-4-yl) on bare Ir(111)", "method": "Plane-wave PAW DFT in VASP 6.6.1, at 0 K with no vibrations. rev-vdW-DF2 relaxed the structures, and r²SCAN+rVV10, optB88-vdW and BEEF-vdW are single points on those. The three vdW-DFs use VASP's recommended PAW datasets at 500 eV, and r²SCAN+rVV10 harder ones at 600 eV. The single points have real-space projectors, a dipole correction and on a metal a finer mesh of k-points than the relaxations. Smearing is Gaussian, of 0.15 eV on a metal and otherwise 0.03, and energies are extrapolated to none. At each density, rigid molecules with extended chains were packed from random starts, the learned potential PET-MAD-S with D3 relaxed and varied the best of those, and DFT relaxed the lowest few. The free molecule is the lowest of up to four conformers, with its chain extended. A second search on the potential began from the lowest arrangements of the heads and their protons that it had found with ethyl tails.", "known_errors": "This kind of calculation missed our marks against measured monolayers, each of which was compared at its measured density, or else at the one with the lowest energy per molecule. For 33 layers the change of work function was off by 0.5 to 0.6 eV (69 to 87%, by the functional), mostly too negative, which is about as poor as guessing one value. Only 8 of those were measured from a clean face, and there rev-vdW-DF2 was off by 0.4 eV (56%). The tilts of 22 were off by 23° (109%), mostly too large. The thicknesses of 13 were off by 18%, and the densities of 18 by 19%, both mostly too small. The energies are unchecked. A second, harder search of 55 random layers found a packing over 0.1 eV lower for 3 of them, by up to 0.3 eV (16%). It moved their changes of work function, which depend strongly on the packing, by about 0.14 eV (12%) on average, and by up to 1.6 eV. Finer k-points moved 16 layers' energies by at most 0.02 eV (0.3% on average). The layer is a perfect crystal with at most three molecules in its cell, on a flat face. So small a cell can space the heads unevenly, which overstates a layer's crowding. A real layer has disordered chains, domains and pinholes, and may rebuild the face, as thiolates do on Cu, Ag and Au by binding adatoms. The search started from the stated form of the head, with acidic protons free to move, so another form may be lower. No barrier to forming the layer, or to its falling apart, was calculated. The energies leave out the entropy that a gas loses on binding, and any solvent, so they don't by themselves say which density forms. ", "face": {"name": "bare Ir(111)", "made": "The slab was cut from the bulk crystal, with 4 atomic layers. The lowest 2 are held at the bulk's places. It keeps the lattice constants of r²SCAN+rVV10, and was relaxed again in each layer's own cell."}, "molecule": {"formula": "C₁₂H₁₁O₃P", "smiles": "OP(=O)(O)c1ccc(cc1)c1ccccc1", "R": "biphenyl-4-yl"}, "equation": "R–PO(OH)₂ → RPO₃H* + ½ H₂", "notation": "* marks what is on the face, and a negative energy is downhill from the clean face and the gas. A tilt is from the face's normal, and the thickness runs from the clean face's highest atom to each molecule's highest, both other than H, and is averaged over the cell's molecules. The change of work function is that of the vacuum level over the face, against that under the slab.", "layers": [{"molecules_per_nm²": 5.24, "area_per_molecule_Å²": 19.1, "molecules_in_the_cell": 2, "k_points": "5×9", "energy_of_the_equation_per_molecule_eV": {"rev-vdW-DF2": -1.76, "r²SCAN+rVV10": -2.13, "optB88-vdW": -2.1}, "energy_per_area_in_rev-vdW-DF2_eV_per_nm²": -9.2, "change_of_work_function_eV": {"rev-vdW-DF2": -3.28, "r²SCAN+rVV10": -3.29, "optB88-vdW": -3.23, "BEEF-vdW": -3.1}, "work_function_of_the_clean_slab_eV": {"rev-vdW-DF2": 5.78, "r²SCAN+rVV10": 5.63, "optB88-vdW": 5.77, "BEEF-vdW": 5.71}, "tilt_of_each_tail_degrees": [2, 2], "thickness_Å": 11.6, "each_molecule's_bonds_to_the_face_Å": ["O–Ir 2.20, O–Ir 2.20, O–Ir 2.42", "O–Ir 2.19, O–Ir 2.21, O–Ir 2.45"], "packings_relaxed_with_the_potential": 240, "DFT's_other_packings_above_it_eV_per_molecule": [0.02, 0.02]}, {"molecules_per_nm²": 4.49, "area_per_molecule_Å²": 22.3, "molecules_in_the_cell": 2, "k_points": "5×9", "energy_of_the_equation_per_molecule_eV": {"rev-vdW-DF2": -1.86, "r²SCAN+rVV10": -2.18, "optB88-vdW": -2.19}, "energy_per_area_in_rev-vdW-DF2_eV_per_nm²": -8.3, "change_of_work_function_eV": {"rev-vdW-DF2": -2.78, "r²SCAN+rVV10": -2.79, "optB88-vdW": -2.73, "BEEF-vdW": -2.6}, "work_function_of_the_clean_slab_eV": {"rev-vdW-DF2": 5.79, "r²SCAN+rVV10": 5.64, "optB88-vdW": 5.77, "BEEF-vdW": 5.72}, "tilt_of_each_tail_degrees": [22, 11], "thickness_Å": 11.4, "each_molecule's_bonds_to_the_face_Å": ["O–Ir 2.16, O–Ir 2.16", "O–Ir 2.18, O–Ir 2.23"], "packings_relaxed_with_the_potential": 236, "DFT's_other_packings_above_it_eV_per_molecule": [0.01, 0.05, 0.07, 0.18]}, {"molecules_per_nm²": 3.93, "area_per_molecule_Å²": 25.5, "molecules_in_the_cell": 2, "k_points": "6×6", "energy_of_the_equation_per_molecule_eV": {"rev-vdW-DF2": -2.09, "r²SCAN+rVV10": -2.35, "optB88-vdW": -2.45}, "energy_per_area_in_rev-vdW-DF2_eV_per_nm²": -8.2, "change_of_work_function_eV": {"rev-vdW-DF2": -2.15, "r²SCAN+rVV10": -2.14, "optB88-vdW": -2.1, "BEEF-vdW": -1.98}, "work_function_of_the_clean_slab_eV": {"rev-vdW-DF2": 5.8, "r²SCAN+rVV10": 5.65, "optB88-vdW": 5.78, "BEEF-vdW": 5.73}, "tilt_of_each_tail_degrees": [34, 34], "thickness_Å": 10.4, "each_molecule's_bonds_to_the_face_Å": ["O–Ir 2.11, O–Ir 2.20", "O–Ir 2.12, O–Ir 2.19"], "packings_relaxed_with_the_potential": 236, "DFT's_other_packings_above_it_eV_per_molecule": [0.07, 0.07]}], "between_the_densities": {"molecules_per_nm²_with_the_lowest_energy_per_molecule": {"rev-vdW-DF2": 3.93, "r²SCAN+rVV10": 3.93, "optB88-vdW": 3.93, "BEEF-vdW": 3.93}, "one_density_is_within_0.05_eV_of_the_lowest_in_every_method": true, "energy_of_each_added_molecule_eV": {"from 3.93 to 4.49 per nm²": {"rev-vdW-DF2": -0.2, "r²SCAN+rVV10": -1.0, "optB88-vdW": -0.4, "BEEF-vdW": 1.7}, "from 4.49 to 5.24 per nm²": {"rev-vdW-DF2": -1.2, "r²SCAN+rVV10": -1.8, "optB88-vdW": -1.6, "BEEF-vdW": 1.5}}, "note": "An added molecule's energy is a small difference between two layers, which magnifies their errors several times."}, "structure_of_one_layer": {"molecules_per_nm²": 4.49, "cell_Å": [[-9.488, -2.348, 0.0], [0.0, -4.695, 0.0], [0.0, 0.0, 36.0]], "atoms_Å": ["Ir -2.71 -3.13 1.00 held", "Ir -1.36 -3.91 3.21 held", "Ir -0.00 -4.70 5.45", "Ir -8.10 -3.12 7.66", "Ir 0.00 -3.13 1.00 held", "Ir -8.13 -6.26 3.21 held", "Ir -6.78 -2.35 5.40", "Ir -5.43 -3.14 7.56", "Ir -1.36 -0.78 1.00 held", "Ir 0.00 -1.57 3.21 held", "Ir -8.14 -4.69 5.45", "Ir -6.75 -5.47 7.58", "Ir -6.78 -5.48 1.00 held", "Ir -5.42 -1.57 3.21 held", "Ir -4.06 -2.34 5.43", "Ir -2.72 -3.13 7.64", "Ir -8.13 -3.13 1.00 held", "Ir -6.78 -3.91 3.21 held", "Ir -5.42 -4.70 5.40", "Ir -4.10 -5.48 7.64", "Ir -5.42 -3.13 1.00 held", "Ir -4.07 -3.91 3.21 held", "Ir -2.71 -4.69 5.45", "Ir -1.35 -0.78 7.60", "Ir -4.07 -5.48 1.00 held", "Ir -2.71 -1.57 3.21 held", "Ir -1.35 -2.35 5.45", "Ir 0.01 -3.13 7.67", "O -12.22 -0.73 9.80", "P -12.53 0.66 10.39", "O -13.72 1.40 9.79", "O -11.21 1.57 10.20", "C -12.82 0.39 12.14", "C -13.85 1.07 12.80", "C -14.14 0.77 14.13", "C -13.43 -0.23 14.82", "C -12.37 -0.87 14.15", "C -12.07 -0.57 12.83", "C -13.82 -0.65 16.18", "C -15.18 -0.70 16.55", "C -15.56 -1.15 17.82", "C -14.60 -1.55 18.74", "C -13.25 -1.51 18.39", "C -12.86 -1.07 17.13", "H -11.46 2.55 10.16", "H -14.44 1.82 12.26", "H -14.93 1.32 14.65", "H -11.83 -1.68 14.65", "H -11.26 -1.11 12.32", "H -15.94 -0.40 15.82", "H -16.62 -1.17 18.08", "H -14.90 -1.90 19.73", "H -12.49 -1.82 19.11", "H -11.80 -1.04 16.87", "O -7.91 -2.98 9.87", "P -8.25 -1.60 10.47", "O -9.48 -0.92 9.85", "O -6.99 -0.64 10.35", "C -8.51 -1.81 12.23", "C -9.36 -2.83 12.71", "C -9.60 -2.95 14.08", "C -9.02 -2.07 15.02", "C -8.17 -1.07 14.51", "C -7.92 -0.94 13.15", "C -9.26 -2.22 16.47", "C -8.59 -1.41 17.41", "C -8.80 -1.55 18.78", "C -9.69 -2.51 19.26", "C -10.37 -3.32 18.35", "C -10.17 -3.18 16.98", "H -7.27 0.34 10.23", "H -9.82 -3.52 12.01", "H -10.26 -3.75 14.40", "H -7.70 -0.35 15.19", "H -7.26 -0.14 12.80", "H -7.87 -0.66 17.07", "H -8.26 -0.90 19.47", "H -9.85 -2.63 20.33", "H -11.08 -4.08 18.70", "H -10.73 -3.82 16.30"]}, "run_times": ["rev-vdW-DF2 relaxation of a molecule in VASP, with the learned potential PET-MAD-S choosing the steps, 3 runs (27 atoms): 525 to 1,001 s each on 32 vCPUs (AMD EPYC).", "single points of a molecule in VASP, in rev-vdW-DF2, optB88-vdW, BEEF-vdW (27 atoms): 571 s on 32 vCPUs (AMD EPYC).", "single points of a molecule in VASP, in r²SCAN+rVV10 (27 atoms): 366 s on 32 vCPUs (AMD EPYC).", "rev-vdW-DF2 relaxation of a molecule in VASP, with the learned potential PET-MAD-S choosing the steps (2 atoms): 160 s on 8 vCPUs (AMD EPYC).", "single points of a molecule in VASP, in rev-vdW-DF2, optB88-vdW, BEEF-vdW (2 atoms): 206 s on 8 vCPUs (AMD EPYC).", "single points of a molecule in VASP, in r²SCAN+rVV10 (2 atoms): 183 s on 8 vCPUs (AMD EPYC).", "search over packings with the learned potential PET-MAD-S and D3, 18 runs (48 to 84 atoms): 268 to 882 s each on 32 vCPUs (AMD EPYC, Intel Xeon).", "rev-vdW-DF2 relaxation in VASP, with the learned potential PET-MAD-S choosing the steps, 11 runs (76 to 84 atoms): 1,266 to 6,837 s each on 32 vCPUs (AMD EPYC, Intel Xeon).", "rev-vdW-DF2 relaxation in VASP, with the learned potential PET-MAD-S choosing the steps, 7 runs (24 to 32 atoms): 765 to 1,856 s each on 16 vCPUs (AMD EPYC).", "single points in VASP, in rev-vdW-DF2, optB88-vdW, BEEF-vdW, 4 runs (76 to 84 atoms): 2,167 to 3,279 s each on 32 vCPUs (AMD EPYC, Intel Xeon).", "single points in VASP, in r²SCAN+rVV10, 6 runs (24 to 84 atoms): 2,886 to 10,001 s each on 32 vCPUs (AMD EPYC, Intel Xeon).", "single points in VASP, in rev-vdW-DF2, with spin, 3 runs (76 to 84 atoms): 795 to 1,451 s each on 32 vCPUs (AMD EPYC, Intel Xeon).", "single points in VASP, in rev-vdW-DF2, optB88-vdW, BEEF-vdW, 4 runs (24 to 32 atoms): 1,682 to 2,884 s each on 16 vCPUs (AMD EPYC)."]}